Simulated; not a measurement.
{"material": "amorphous Si₅₈Y₄₂ oxynitride with 27% N", "family": "silicate, aluminate and oxynitride glasses", "design": {"Al": 0, "Mg": 0, "Sr": 0, "La": 0, "Y": 42, "Sc": 0, "Ta": 0, "Ti": 0, "nitrogen": 27}, "nominal_atomic_percent": {"Si": 22.51, "Y": 16.3, "O": 44.67, "N": 16.52}, "method": "One small cell of this glass, which a learned potential quenched from the melt. r²SCAN in the DFT code relaxed the atoms without spin, in a cell whose volume the potential had set, and HSE06 was run on the result. A gap lies between a cell's highest filled and lowest empty levels at Γ, so tail and defect states count. The formation energy is from the elements' crystals and O₂ and N₂ molecules, with no correction. The quench is many orders of magnitude faster than any real melt's, and the glass has no hydrogen or pores, so a deposited film may be denser or lighter. This composition may crystallise, unmix or lose nitrogen when it is really melted.", "check_against_measurements": "None of these values has been checked against measurements.", "atoms_in_the_cell": {"N": 13, "O": 34, "Si": 17, "Y": 13}, "shows_crystalline_order": false, "formation_energy_ev_per_atom": -2.766, "r2scan_gap_ev": 3.652, "hse06_gap_ev": 4.576, "relaxation": {"converged": true, "steps": 5, "energy_change_ev": -0.094, "largest_force_left_ev_per_angstrom": 0.054}, "structure_from_the_learned_potential": {"cubic_cell_side_angstrom": 10.023, "positions_angstrom": {"N": [[0.999, 7.947, 5.643], [5.274, 4.278, 2.888], [9.609, 0.409, 4.998], [6.441, 8.241, 4.123], [3.409, 6.618, 4.599], [1.258, 1.048, 7.285], [9.172, 7.707, 3.733], [3.521, 0.965, 8.835], [3.23, 6.465, 1.304], [9.847, 7.955, 1.101], [7.923, 9.71, 2.082], [1.848, 8.248, 2.997], [2.656, 3.749, 1.994]], "O": [[4.615, 1.767, 1.677], [6.964, 1.382, 9.617], [6.532, 3.376, 7.891], [8.304, 8.415, 6.172], [0.465, 7.535, 8.25], [2.039, 5.8, 6.883], [2.293, 4.157, 4.814], [8.498, 5.265, 9.074], [2.371, 9.089, 0.414], [9.526, 5.718, 6.521], [7.048, 7.144, 1.788], [6.29, 8.65, 9.161], [7.811, 3.427, 2.256], [3.892, 1.918, 6.363], [6.562, 2.048, 4.049], [6.017, 10.0, 6.158], [0.767, 5.764, 2.492], [4.415, 4.935, 6.546], [4.358, 8.78, 2.061], [5.852, 6.024, 8.813], [2.398, 3.409, 8.084], [8.526, 1.114, 7.404], [2.73, 1.675, 3.546], [0.44, 3.072, 3.404], [7.381, 4.557, 4.645], [9.206, 2.609, 9.523], [6.082, 7.446, 6.77], [3.856, 7.596, 8.294], [0.328, 0.765, 1.655], [3.311, 9.258, 5.217], [9.743, 3.024, 6.117], [9.077, 9.853, 9.57], [1.475, 5.051, 9.916], [4.783, 3.941, 0.217]], "Si": [[2.059, 3.125, 3.523], [7.657, 8.168, 2.929], [2.001, 5.287, 1.409], [0.398, 7.417, 2.57], [8.503, 1.269, 9.007], [2.469, 8.035, 4.625], [2.729, 1.89, 7.574], [9.404, 9.574, 1.159], [6.685, 3.583, 3.468], [5.462, 7.533, 8.319], [9.548, 8.752, 5.126], [2.911, 8.116, 1.607], [6.714, 8.603, 5.735], [3.142, 5.346, 5.632], [4.392, 3.44, 1.72], [9.874, 1.392, 6.389], [0.689, 6.79, 6.839]], "Y": [[0.228, 4.083, 8.263], [5.898, 9.951, 0.962], [2.477, 1.219, 0.976], [6.635, 5.103, 6.759], [5.607, 1.437, 7.735], [7.107, 3.894, 9.998], [3.566, 5.223, 8.803], [8.833, 1.551, 3.225], [4.542, 0.828, 4.52], [2.221, 9.118, 8.184], [8.504, 7.348, 9.459], [5.077, 6.615, 2.943], [9.617, 4.712, 4.553]]}}, "structure_relaxed_by_dft": {"cubic_cell_side_angstrom": 10.023, "positions_angstrom": {"N": [[1.003, 7.951, 5.637], [5.255, 4.283, 2.932], [9.619, 0.409, 4.995], [6.444, 8.226, 4.108], [3.4, 6.62, 4.607], [1.27, 1.046, 7.298], [9.17, 7.737, 3.711], [3.552, 0.964, 8.862], [3.225, 6.473, 1.294], [9.86, 7.956, 1.086], [7.92, 9.704, 2.055], [1.851, 8.26, 2.989], [2.651, 3.759, 2.007]], "O": [[4.619, 1.79, 1.68], [6.981, 1.387, 9.624], [6.531, 3.38, 7.909], [8.306, 8.401, 6.156], [0.441, 7.497, 8.228], [2.029, 5.792, 6.888], [2.292, 4.146, 4.827], [8.506, 5.274, 9.066], [2.327, 9.093, 0.417], [9.528, 5.694, 6.492], [7.058, 7.138, 1.769], [6.289, 8.654, 9.15], [7.808, 3.451, 2.275], [3.909, 1.923, 6.399], [6.577, 2.048, 4.055], [6.029, 9.99, 6.153], [0.754, 5.775, 2.501], [4.401, 4.907, 6.541], [4.346, 8.789, 2.022], [5.862, 6.034, 8.812], [2.419, 3.396, 8.123], [8.521, 1.1, 7.397], [2.724, 1.68, 3.555], [0.442, 3.074, 3.42], [7.363, 4.564, 4.651], [9.205, 2.622, 9.491], [6.074, 7.438, 6.762], [3.86, 7.595, 8.302], [0.329, 0.772, 1.647], [3.316, 9.267, 5.195], [9.727, 3.015, 6.128], [9.093, 9.858, 9.563], [1.482, 5.044, 9.928], [4.796, 3.963, 0.251]], "Si": [[2.06, 3.128, 3.533], [7.649, 8.167, 2.909], [1.995, 5.292, 1.42], [0.405, 7.437, 2.566], [8.512, 1.261, 8.996], [2.472, 8.041, 4.617], [2.742, 1.878, 7.612], [9.413, 9.578, 1.145], [6.674, 3.578, 3.48], [5.464, 7.534, 8.312], [9.554, 8.753, 5.116], [2.897, 8.12, 1.595], [6.71, 8.588, 5.725], [3.132, 5.349, 5.636], [4.387, 3.457, 1.747], [9.881, 1.38, 6.387], [0.68, 6.776, 6.81]], "Y": [[0.25, 4.088, 8.235], [5.892, 9.967, 0.949], [2.493, 1.206, 0.992], [6.608, 5.089, 6.757], [5.626, 1.408, 7.732], [7.136, 3.88, 9.994], [3.59, 5.223, 8.831], [8.823, 1.54, 3.222], [4.521, 0.859, 4.552], [2.216, 9.11, 8.205], [8.499, 7.345, 9.462], [5.067, 6.622, 2.945], [9.578, 4.71, 4.518]]}}, "run_times": ["a learned potential's quench at 7 K/ps in LAMMPS, 4 melts to a run, 4 runs (402 atoms): 5,299 to 5,723 s each on 4 vCPUs (AMD EPYC).", "a learned potential's quench of 6 small cells in LAMMPS (80 atoms): 223 s on 4 vCPUs (AMD EPYC).", "r²SCAN relaxation, 6 runs (77 to 80 atoms): 26 to 61 s each on 16 vCPUs (AMD EPYC, Intel Xeon).", "r²SCAN single point, 6 runs (77 to 80 atoms): 7 to 11 s each on 16 vCPUs (AMD EPYC).", "HSE06 single point, 6 runs (77 to 80 atoms): 17 to 24 s each on 16 vCPUs (AMD EPYC, Intel Xeon)."]}